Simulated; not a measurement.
{"formula": "MnB12H12", "space_group": "C2/m", "property": "effective masses", "method": {"name": "r²SCAN+rVV10 without spin–orbit coupling or phonons, as the bare bands' conductivity masses, averaged over each edge's carriers at 300 K", "program": "The DFT code and BoltzTraP2 26.3.1"}, "notes": ["The layers lie in the ab plane.", "A carrier's mass is the harmonic mean over directions.", "The distance to the next band is the least at one k-point, among the states within 0.1 eV of the edge.", "The masses are averaged over magnetic domains.", "The moments are held in their order, which a real crystal may have lost at 300 K. Another order, even of nearly the same energy, can halve or double a heavy mass.", "Values are capped at 50 mₑ. A heavier mass is only rough, and the interpolation's noise can make it far too light.", "The remaining notes are on the crystal's structure and ground state.", "Without a U, the gap in r²SCAN+rVV10 of a compound with moments on an open d shell can be several times too narrow.", "r²SCAN+rVV10 can choose the wrong magnetic order, or give one to a crystal that really has none."], "caution": "Some of these results are doubtful; see the notes after them.", "structure": {"cell": {"a": 10.737, "b": 7.074, "c": 11.486, "beta": 101.72}, "sites": [["Mn", "4i", 0.2376, 0, 0.1873], ["B", "4i", 0.0485, 0, 0.7974], ["B", "4i", 0.191, 0, 0.9088], ["B", "4i", 0.1955, 0, 0.6152], ["B", "4i", 0.3396, 0, 0.728], ["B", "8j", 0.0765, 0.1253, 0.6717], ["B", "8j", 0.147, 0.2006, 0.8191], ["B", "8j", 0.1905, 0.375, 0.1462], ["B", "8j", 0.2385, 0.1992, 0.7069], ["H", "4i", 0.0505, 0, 0.1682], ["H", "4i", 0.1816, 0, 0.0116], ["H", "4i", 0.1996, 0, 0.5128], ["H", "4i", 0.4411, 0, 0.7026], ["H", "8j", 0.0034, 0.2164, 0.3898], ["H", "8j", 0.1097, 0.2869, 0.0819], ["H", "8j", 0.1126, 0.3436, 0.8614], ["H", "8j", 0.228, 0.1566, 0.3356]], "relaxed_in": "r²SCAN+rVV10", "starting_structure": "a guess, made by putting other elements into another crystal's structure, and relaxing or resizing it with learned potentials"}, "values": {"electron_mass_mₑ": 5.2, "electron_masses_by_direction_mₑ": {"along b": 3.3, "at 2° from a": 5.1, "at 2° from the normal to the ab plane": 14}, "electron_mass_within_layers_mₑ": 4.0, "electron_density_of_states_mass_mₑ": 3.2, "effective_density_of_conduction_states_at_300_K_per_cm3": 1.5e+20, "distance_to_the_next_conduction_band_of_its_spin_eV": 0.0, "hole_mass_mₑ": 8.6, "hole_masses_by_direction_mₑ": {"along b": 3.9, "along a": 12, "normal to the ab plane": "over 50"}, "hole_mass_within_layers_mₑ": 5.9, "hole_density_of_states_mass_mₑ": 7.5, "effective_density_of_valence_states_at_300_K_per_cm3": 5.2e+20, "distance_to_the_next_valence_band_of_its_spin_eV": 0.0}, "ground_state": {"method": "r²SCAN+rVV10", "program": "dft", "energy_above_hull_meV_per_atom": 0, "magnetic_order": "antiferromagnetic"}, "notes_on_the_results": {"notes": ["Holes: 3.87 mₑ along b, 12.2 along a and 140 normal to the ab plane, with a harmonic mean of 8.64. Within the layers the mass runs from 3.87 mₑ along b to 12.2 along a, with a harmonic mean of 5.88. Their density-of-states mass, with all bands and valleys, is 7.54 mₑ. At the edge's own wavevector, the next band of its spin lies 0.04 eV lower. Among the states within 0.1 eV of the edge, that vertical distance falls to zero.", "The magnetic cell is twice as large as the crystal's primitive cell. That folds the bands, so the next band can be the same one, brought from another wavevector.", "The remaining notes are on the crystal's structure and ground state.", "The crystal's relaxation began in space group C2 with 50 atoms in the primitive cell, and ended within 0.03 Å of the higher symmetry of space group C2/m."], "on_the_method": {"known_error": "We have no test on magnets or on bands as narrow as its electrons' and holes', whose masses depend strongly on the functional, and whose real carriers often hop as small polarons."}}, "run_times": {"this_property": ["r²SCAN+rVV10 single point with band energies, 7 runs (100 atoms, 54 k-points, spin-polarised): from 79 s (bands at 37 k-points) to 4.0 min (bands at 160 k-points) on 16 vCPUs, summing to 17 min.", "BoltzTraP2, band interpolation and Boltzmann transport (100 atoms, 38 bands, 245 irreducible k-points): 10 s on 4 vCPUs (AMD EPYC).", "Together these used 4.6 vCPU-hours."]}}